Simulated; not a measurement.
{"series": "Paramagnetic pairs with O on a site of As in zinc-blende GaAs, at the charge +1", "what_changes": "its partner (a small v is a vacancy)", "about": "These values are gathered from the members' own records, and the series may have further members that aren't given here. A pair of members is compared in the methods that have both. The methods disagree on it if two put it in opposite orders, each by more than any stated margin, and it's otherwise too close to tell if one is within that margin. Signs are counted likewise. A percentage is null where the mean size is within the margin. Agreement between methods doesn't show that they're right.", "quantities": [{"quantity": "the principal hyperfine coupling of ⁷⁵As, for the shell and along the axis where it's largest in HSE06, in MHz", "methods_and_checks": ["These are calculated by DFT in VASP, in HSE06, a dielectric-dependent PBE0, r²SCAN and PBEsol, all at HSE06's static structure, with no spin–orbit coupling. Even in the hybrids, a small isotropic part can be off by tens of per cent or more for that reason, as each record's tests on radicals show. Each cell has one k-point. For the same spin density a coupling goes as 1/S. Against measured couplings, HSE06's median error in size was 7% for nuclei other than transition-metal guests' own, which passed our check, and 39% for those, which missed it: d³ and d⁵ ions were too small, and the d⁷ and d⁸ ions of Co, Ni and Cu too large."], "members": [{"member": "H_i, S = 1/2", "note": "never the lowest charge", "HSE06": 77.6, "DD-PBE0": 66.7, "r²SCAN": 84.8, "PBEsol": 57.8}, {"member": "S_As, S = 1/2", "note": "never the lowest charge", "HSE06": 178.0, "DD-PBE0": 161.0, "r²SCAN": 177.0, "PBEsol": 146.0}, {"member": "Se_As, S = 1/2", "note": "never the lowest charge", "HSE06": 169.0, "DD-PBE0": 151.0, "r²SCAN": 169.0, "PBEsol": 136.0}, {"member": "Si_Ga, S = 1/2", "note": "never the lowest charge. In PBEsol this coupling differs between the one k-point and a mesh by 11% of the larger.", "HSE06": 132.0, "DD-PBE0": 110.0, "r²SCAN": 133.0, "PBEsol": 89.5}, {"member": "Sn_Ga, S = 1/2", "note": "never the lowest charge", "HSE06": 76.3, "DD-PBE0": 68.7, "r²SCAN": 82.9, "PBEsol": 65.8}, {"member": "Te_As, S = 1/2", "note": "never the lowest charge", "HSE06": 114.0, "DD-PBE0": 97.3, "r²SCAN": 117.0}]}, {"quantity": "the principal hyperfine coupling of ⁶⁹Ga, for the shell and along the axis where it's largest in HSE06, in MHz", "methods_and_checks": ["These are calculated by DFT in VASP, in HSE06, a dielectric-dependent PBE0, r²SCAN and PBEsol, all at HSE06's static structure, with no spin–orbit coupling. Even in the hybrids, a small isotropic part can be off by tens of per cent or more for that reason, as each record's tests on radicals show. Each cell has one k-point. For the same spin density a coupling goes as 1/S. Against measured couplings, HSE06's median error in size was 7% for nuclei other than transition-metal guests' own, which passed our check, and 39% for those, which missed it: d³ and d⁵ ions were too small, and the d⁷ and d⁸ ions of Co, Ni and Cu too large."], "members": [{"member": "H_i, S = 1/2", "note": "never the lowest charge", "HSE06": 1109.0, "DD-PBE0": 952.0, "r²SCAN": 1039.0, "PBEsol": 815.0}, {"member": "S_As, S = 1/2", "note": "never the lowest charge", "HSE06": 2753.0, "DD-PBE0": 2454.0, "r²SCAN": 2643.0, "PBEsol": 2155.0}, {"member": "Se_As, S = 1/2", "note": "never the lowest charge", "HSE06": 2619.0, "DD-PBE0": 2312.0, "r²SCAN": 2519.0, "PBEsol": 2012.0}, {"member": "Si_Ga, S = 1/2", "note": "never the lowest charge", "HSE06": 1877.0, "DD-PBE0": 1603.0, "r²SCAN": 1802.0, "PBEsol": 1360.0}, {"member": "Sn_Ga, S = 1/2", "note": "never the lowest charge", "HSE06": 38.3, "DD-PBE0": 34.7, "r²SCAN": 36.9, "PBEsol": 33.1}, {"member": "Te_As, S = 1/2", "note": "never the lowest charge", "HSE06": 1803.0, "DD-PBE0": 1500.0, "r²SCAN": 1751.0, "PBEsol": 1239.0}], "agreement": {"margin": 1.0, "all methods": {"on_each_member's_sign": {"agree": 6, "disagree": 0}, "on_each_pair's_order": {"agree": 15, "disagree": 0}}, "DD-PBE0 against HSE06": {"on_each_member's_sign": {"agree": 6, "disagree": 0}, "on_each_pair's_order": {"agree": 15, "disagree": 0}, "mean_difference": -224.0, "mean_absolute_difference_as_percent_of_the_mean_size": 13.2, "mean_absolute_difference_in_changes_between_members_as_percent_of_their_mean_size": 10.9}, "r²SCAN against HSE06": {"on_each_member's_sign": {"agree": 6, "disagree": 0}, "on_each_pair's_order": {"agree": 15, "disagree": 0}, "mean_difference": -68.1, "mean_absolute_difference_as_percent_of_the_mean_size": 4.0, "mean_absolute_difference_in_changes_between_members_as_percent_of_their_mean_size": 3.8}, "PBEsol against HSE06": {"on_each_member's_sign": {"agree": 6, "disagree": 0}, "on_each_pair's_order": {"agree": 15, "disagree": 0}, "mean_difference": -431.0, "mean_absolute_difference_as_percent_of_the_mean_size": 25.3, "mean_absolute_difference_in_changes_between_members_as_percent_of_their_mean_size": 21.8}}}]}